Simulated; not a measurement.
{"material": "Cmcm Sr₂Ta₂O₇(010) on P2₁/c Ba₃As₁₄(010)", "family": "junctions of semiconductors and insulators", "design": {"substrate": "Ba3As14", "film": "Sr2Ta2O7", "fit": 1}, "method": "One abrupt interface between two stoichiometric slabs in vacuum, at 0 K, with the film strained to the substrate. Indices are on the axes of each space group's standard setting. Each crystal was relaxed beforehand in r²SCAN+rVV10 in VASP. The learned potential PET-MAD ranked its faces and endings, and with D3 chose the arrangement, and but for magnetic metals and some other magnets set the film's thinning and inner displacements and each slab's far face, which DFT holds as they are. r²SCAN+rVV10 in our DFT code (PAW, 480 eV, dipole correction) relaxed up to 6 Å on each side of the interface, and the same atoms of each slab alone, for up to three pairs of endings. The values are those of the pair with the highest work of separation less the cost of its two cuts, which is the potential's less what the bare slabs gain in DFT. Band edges are those of the unstrained bulk crystals in HSE06, plus any spin–orbit shift from r²SCAN in VASP, lined up by the atoms' potentials in each slab's middle, and followed to the interface along any field there.", "check_against_measurements": {"summary": "The valence offsets were compared with published measurements on 103 pairs, whatever face was measured, and the conduction offsets on 40, many of them derived from measured gaps. They were 0.91 and 0.93 eV off (root mean square). Half of the valence offsets were within 0.38 eV, but 19 missed by over 1 eV, and the worst by 3.9 eV. Sorted afterwards, those with a face that is said to be made neutral by a partly filled plane, or with a warning of a field, did no better than predicting no change, and those with a gap of over 6 eV were about 1.2 eV off. The work and the dipole are unchecked. About a fifth of the library was added after this comparison: most of its magnets, ordered alloys and semimetals, every crystal of over 24 atoms, and those with Pr, Nd or a noble gas.", "properties": {"valence offset": {"bar": "missed, with a mean error in a change of 0.92 eV, against a bar of 0.35 and 1.76 for predicting no change", "least_change_taken_as_resolved": "0.95 eV"}, "conduction offset": {"bar": "missed, with a mean error in a change of 0.70 eV, against a bar of 0.35 and 1.42 for predicting no change", "least_change_taken_as_resolved": "0.95 eV"}}}, "known_limit": "Our DFT code often warns that a k-mesh, which is shifted off Γ, lacks the crystal's symmetry. For 107 bulk crystals with that warning, the HSE06 gaps were within 0.1 eV of VASP's. Its effect on the slabs is untested.", "warnings": ["Only those faces of Ba₃As₁₄ that have small cells were tried, so it may have one of lower energy.", "Nothing tests how far the two crystals would react in time, or whether this interface could be grown. Other faces, endings or oxygen contents can give very different values."], "caution": "Some of these results are doubtful; see the notes after them.", "substrate": {"formula": "Ba3As14", "space_group": "P2_1/c", "lattice_lengths_A": [6.878, 13.681, 12.175], "face": "(010)", "cells_in_the_ending": 1, "outer_planes_before_relaxing": "As, As at 0.8 Å, As at 1.3 Å, BaAs at 1.8 Å (the cut goes through a plane of As₂, and leaves it partly filled, with As)", "on_the_relaxed_bare_face": "each element's outermost atom lies at a depth of 0.0 Å for As and 2.1 Å for Ba", "hse06_gap_eV": 1.76, "r2scan_rvv10_gap_without_spin_orbit_coupling_eV": 1.4, "spin_orbit_coupling_included": true, "bare_ionisation_energy_eV": 5.55, "bare_electron_affinity_eV": 3.79}, "film": {"formula": "Sr2Ta2O7", "space_group": "Cmcm", "lattice_lengths_A": [3.955, 27.185, 5.689], "face": "(010)", "cells_in_the_ending": 1, "outer_planes_before_relaxing": "SrO₂, TaO at 1.6 Å", "on_the_relaxed_bare_face": "each element's outermost atom lies at a depth of 0.0 Å for O, 0.4 Å for Sr and 1.1 Å for Ta", "note": "The lattice lengths are the unstrained crystal's, and the bare levels the strained film's.", "hse06_gap_eV": 4.36, "r2scan_rvv10_gap_without_spin_orbit_coupling_eV": 3.43, "spin_orbit_coupling_included": true, "bare_ionisation_energy_eV": 7.48, "bare_electron_affinity_eV": 3.12}, "fit": "3 cells of Sr₂Ta₂O₇(010) on 1 of Ba₃As₁₄(010), with [10-1] along [100], in 69.2 Å² and 200 atoms; the film is strained by +3.4% and −0.8% in the plane and −0.8% along its normal", "values": {"valence_offset_eV": -3.59, "conduction_offset_eV": -0.99, "work_of_separation_J_per_m2": 0.31, "shortest_distance_across_A": 2.72, "interface_dipole_eV": -1.66, "alignment": "staggered (type II), with the lower conduction edge in Sr₂Ta₂O₇ and the higher valence edge in Ba₃As₁₄"}, "standard_errors": {}, "definitions": {"valence_offset_eV": "The film's valence edge less the substrate's.", "conduction_offset_eV": "The film's conduction edge less the substrate's.", "work_of_separation_J_per_m2": "The energy to part the interface into two relaxed slabs, with the film still strained.", "shortest_distance_across_A": "The shortest distance between an atom of the substrate and one of the film.", "interface_dipole_eV": "How far joining raises the film's levels against the substrate's, from where a common vacuum level puts them."}, "search": ["the learned potential PET-MAD, with D3's dispersion, relaxed 32 placings, and has a work of separation of 0.37 J/m² for this one", "Ba₃As₁₄ ends, before relaxing and in one cell of its face, in As, As at 0.8 Å, As at 1.3 Å, BaAs at 1.8 Å (the cut goes through a plane of As₂, and leaves it partly filled, with As)", "Sr₂Ta₂O₇ ends, before relaxing and in one cell of its face, in SrO₂, TaO at 1.6 Å"], "other_endings": [], "bonding": "shortest distance across 2.72 Å (O–Ba, the film's atom first); contacts within 1.17 times their covalent radii and 0.7 Å of both atoms' shortest: O–Ba 2.9 per nm² at 2.72–2.78 Å, Sr–As 4.3 per nm² at 3.12–3.58 Å", "structure": {"cell_A": [[6.878, 0.0, 0.0], [-0.032, 10.067, 0.0], [0.0, 0.0, 69.12]], "symbols": "As As As Ba As As As As Ba As As As As Ba As As As As As As Ba As As As As Ba As As As As Ba As As As As As As Ba As As As As Ba As As As As Ba As As As As As As Ba As As As As Ba As As As As Ba As As As Sr O O Ta O O O Ta Sr O O O O Sr Ta O O O Ta O O Sr Sr O O Ta O O O Ta Sr O O O O Sr Ta O O O Ta O O Sr Sr O O Ta O O O Ta Sr O O O O Sr Ta O O O Ta O O Sr Sr O O Ta O O O Ta Sr O O O O Sr Ta O O O Ta O O Sr Sr O O Ta O O O Ta Sr O O O O Sr Ta O O O Ta O O Sr Sr O O Ta O O O Ta Sr O O O O Sr Ta O O O Ta O O Sr", "substrate_atoms": 68, "positions_from_the_learned_potential_A": [[1.08, 8.62, 7.24], [2.75, 7.13, 8.18], [1.45, 5.11, 8.62], [1.79, 0.87, 9.39], [6.26, 8.39, 8.86], [6.52, 6.11, 9.78], [2.9, 8.13, 10.43], [6.08, 1.9, 11.13], [3.47, 5.04, 11.26], [0.6, 8.01, 11.08], [3.86, 1.78, 11.97], [0.4, 3.76, 12.26], [0.67, 1.39, 13.11], [4.74, 8.78, 13.29], [5.68, 4.77, 13.71], [4.28, 2.82, 14.15], [2.55, 6.35, 14.19], [6.0, 1.32, 14.96], [0.82, 7.85, 15.0], [2.22, 9.81, 15.44], [1.32, 3.75, 15.86], [4.09, 6.43, 16.04], [3.8, 8.79, 16.92], [0.43, 6.8, 17.18], [4.18, 3.16, 17.95], [0.0, 0.0, 18.0], [2.67, 6.9, 18.05], [6.42, 3.27, 18.81], [3.05, 1.28, 19.07], [2.75, 3.64, 19.95], [5.53, 6.32, 20.13], [4.63, 0.26, 20.55], [6.02, 2.22, 20.99], [0.84, 8.75, 21.03], [4.3, 3.71, 21.8], [2.57, 7.25, 21.85], [1.17, 5.29, 22.28], [2.1, 1.28, 22.7], [6.18, 8.67, 22.88], [6.47, 6.31, 23.76], [2.96, 8.3, 24.02], [6.12, 1.87, 24.79], [3.42, 5.03, 24.84], [0.73, 8.2, 24.89], [3.88, 1.77, 25.65], [0.37, 3.76, 25.91], [0.67, 1.39, 26.79], [4.74, 8.78, 26.97], [5.68, 4.77, 27.39], [4.28, 2.82, 27.83], [2.55, 6.35, 27.87], [6.0, 1.32, 28.64], [0.82, 7.85, 28.69], [2.22, 9.81, 29.12], [1.21, 3.86, 29.57], [4.09, 6.39, 29.71], [3.82, 8.76, 30.55], [0.45, 6.86, 30.93], [3.85, 2.6, 31.32], [6.78, 0.04, 31.57], [2.71, 6.88, 31.72], [5.99, 3.2, 32.14], [2.96, 0.88, 32.86], [2.31, 3.29, 33.17], [5.07, 6.85, 34.92], [4.75, 0.39, 34.35], [5.68, 2.7, 34.45], [3.7, 3.99, 34.89], [0.48, 10.01, 61.41], [0.53, 2.46, 61.87], [5.05, 4.15, 61.88], [6.23, 3.31, 60.77], [5.08, 1.63, 60.45], [0.46, 2.48, 59.06], [5.1, 4.13, 59.06], [1.65, 1.64, 57.84], [5.09, 1.63, 57.85], [0.47, 10.02, 57.65], [0.49, 2.47, 56.37], [5.07, 4.14, 56.36], [0.48, 4.99, 55.08], [2.78, 3.31, 54.89], [6.22, 3.31, 54.88], [0.54, 2.46, 53.67], [2.75, 0.8, 53.67], [2.78, 3.31, 52.3], [1.64, 1.63, 52.04], [0.54, 2.42, 50.77], [2.75, 0.84, 50.77], [0.49, 4.98, 50.65], [1.64, 1.63, 48.59], [6.19, 0.84, 48.47], [3.98, 2.42, 48.47], [5.08, 1.63, 47.21], [6.22, 3.31, 46.94], [1.59, 4.15, 45.58], [6.26, 5.81, 45.57], [0.47, 10.02, 44.36], [6.22, 3.31, 44.35], [1.64, 1.63, 44.16], [6.23, 0.79, 42.88], [3.93, 2.47, 42.88], [6.23, 3.32, 41.55], [1.64, 1.64, 41.43], [5.09, 1.64, 41.41], [6.27, 0.78, 40.19], [1.53, 9.14, 40.21], [1.63, 1.63, 38.79], [0.46, 10.03, 38.51], [1.62, 4.22, 37.49], [3.99, 2.43, 37.49], [6.27, 3.26, 37.56], [2.79, 3.3, 61.41], [2.81, 5.81, 61.87], [0.46, 7.5, 61.88], [1.63, 6.66, 60.77], [0.48, 4.99, 60.45], [2.75, 5.84, 59.06], [0.5, 7.49, 59.06], [3.93, 4.99, 57.84], [0.49, 4.99, 57.85], [2.78, 3.31, 57.65], [2.77, 5.83, 56.37], [0.48, 7.5, 56.36], [2.77, 8.34, 55.08], [5.07, 6.67, 54.89], [1.63, 6.67, 54.88], [2.82, 5.82, 53.67], [5.03, 4.15, 53.67], [5.06, 6.67, 52.3], [3.92, 4.98, 52.04], [2.82, 5.77, 50.77], [5.03, 4.2, 50.77], [2.77, 8.34, 50.65], [3.93, 4.99, 48.59], [1.59, 4.2, 48.47], [6.26, 5.78, 48.47], [0.49, 4.99, 47.21], [1.62, 6.67, 46.94], [3.88, 7.51, 45.58], [1.66, 9.17, 45.57], [2.78, 3.31, 44.36], [1.63, 6.67, 44.35], [3.92, 4.99, 44.16], [1.63, 4.15, 42.88], [6.21, 5.82, 42.88], [1.63, 6.66, 41.58], [3.94, 4.99, 41.43], [0.5, 5.0, 41.43], [1.73, 4.18, 40.23], [3.86, 2.51, 40.25], [4.0, 4.99, 38.79], [2.8, 3.3, 38.55], [3.93, 7.41, 37.2], [6.24, 6.0, 37.19], [1.65, 6.66, 38.21], [5.07, 6.66, 61.41], [5.09, 9.17, 61.87], [2.77, 0.79, 61.88], [3.91, 10.02, 60.77], [2.77, 8.34, 60.45], [5.03, 9.2, 59.06], [2.82, 0.78, 59.06], [6.21, 8.35, 57.84], [2.77, 8.34, 57.85], [5.06, 6.67, 57.65], [5.05, 9.18, 56.37], [2.79, 0.79, 56.36], [5.08, 1.63, 55.08], [0.47, 10.02, 54.89], [3.91, 10.02, 54.88], [5.1, 9.17, 53.67], [0.43, 7.51, 53.67], [0.47, 10.02, 52.3], [6.2, 8.34, 52.04], [5.1, 9.13, 50.77], [0.43, 7.55, 50.77], [5.08, 1.63, 50.65], [6.21, 8.34, 48.59], [3.87, 7.55, 48.47], [1.66, 9.13, 48.47], [2.77, 8.34, 47.21], [3.91, 10.02, 46.94], [6.19, 0.8, 45.58], [3.98, 2.46, 45.57], [5.06, 6.66, 44.36], [3.91, 10.02, 44.35], [6.2, 8.34, 44.16], [3.91, 7.51, 42.88], [1.62, 9.18, 42.88], [3.91, 10.0, 41.55], [6.2, 8.38, 41.42], [2.77, 8.36, 41.42], [3.87, 7.44, 40.12], [6.28, 5.88, 40.09], [6.13, 8.36, 38.81], [5.08, 6.67, 38.49], [6.24, 0.77, 37.33], [1.63, 9.08, 37.45], [3.91, 0.01, 37.47]], "relaxed_positions_A": [[1.08, 8.62, 7.24], [2.75, 7.13, 8.18], [1.45, 5.11, 8.62], [1.79, 0.87, 9.39], [6.26, 8.39, 8.86], [6.52, 6.11, 9.78], [2.9, 8.13, 10.43], [6.08, 1.9, 11.13], [3.47, 5.04, 11.26], [0.6, 8.01, 11.08], [3.86, 1.78, 11.97], [0.4, 3.76, 12.26], [0.67, 1.39, 13.11], [4.74, 8.78, 13.29], [5.68, 4.77, 13.71], [4.28, 2.82, 14.15], [2.55, 6.35, 14.19], [6.0, 1.32, 14.96], [0.82, 7.85, 15.0], [2.22, 9.81, 15.44], [1.32, 3.75, 15.86], [4.09, 6.43, 16.04], [3.8, 8.79, 16.92], [0.43, 6.8, 17.18], [4.18, 3.16, 17.95], [0.0, 0.0, 18.0], [2.67, 6.9, 18.05], [6.42, 3.27, 18.81], [3.05, 1.28, 19.07], [2.75, 3.64, 19.95], [5.53, 6.32, 20.13], [4.63, 0.26, 20.55], [6.02, 2.22, 20.99], [0.84, 8.75, 21.03], [4.3, 3.71, 21.8], [2.57, 7.25, 21.85], [1.17, 5.29, 22.28], [2.1, 1.28, 22.7], [6.18, 8.67, 22.88], [6.47, 6.31, 23.76], [2.96, 8.3, 24.02], [6.12, 1.87, 24.79], [3.42, 5.03, 24.84], [0.73, 8.2, 24.89], [3.88, 1.77, 25.65], [0.37, 3.76, 25.91], [0.67, 1.39, 26.79], [4.74, 8.78, 26.97], [5.68, 4.77, 27.39], [4.28, 2.82, 27.83], [2.55, 6.35, 27.87], [6.0, 1.32, 28.64], [0.82, 7.85, 28.69], [2.22, 9.81, 29.12], [1.26, 3.82, 29.53], [4.09, 6.39, 29.72], [3.79, 8.74, 30.58], [0.42, 6.84, 30.91], [3.82, 2.59, 31.36], [6.8, 0.04, 31.54], [2.68, 6.87, 31.74], [5.97, 3.28, 32.1], [2.96, 0.89, 32.95], [2.31, 3.26, 33.27], [5.14, 6.86, 34.82], [4.81, 0.4, 34.35], [5.75, 2.7, 34.39], [3.79, 3.98, 34.93], [0.48, 10.03, 61.44], [0.53, 2.47, 61.9], [5.06, 4.16, 61.91], [6.23, 3.32, 60.8], [5.09, 1.65, 60.48], [0.47, 2.5, 59.09], [5.1, 4.15, 59.09], [1.65, 1.65, 57.86], [5.09, 1.65, 57.88], [0.47, 10.04, 57.67], [0.5, 2.49, 56.39], [5.08, 4.16, 56.39], [0.49, 5.0, 55.11], [2.79, 3.32, 54.92], [6.23, 3.32, 54.91], [0.54, 2.47, 53.7], [2.75, 0.81, 53.7], [2.78, 3.33, 52.32], [1.64, 1.64, 52.06], [0.55, 2.43, 50.79], [2.75, 0.86, 50.8], [0.49, 5.0, 50.67], [1.65, 1.65, 48.62], [6.19, 0.86, 48.5], [3.98, 2.44, 48.5], [5.09, 1.65, 47.23], [6.23, 3.33, 46.97], [1.6, 4.17, 45.6], [6.26, 5.83, 45.6], [0.47, 10.03, 44.38], [6.23, 3.32, 44.37], [1.65, 1.65, 44.19], [6.23, 0.81, 42.91], [3.94, 2.48, 42.91], [6.23, 3.33, 41.59], [1.64, 1.62, 41.44], [5.08, 1.63, 41.42], [6.26, 0.78, 40.22], [1.54, 9.18, 40.24], [1.63, 1.63, 38.83], [0.46, 10.01, 38.52], [1.64, 4.2, 37.49], [4.0, 2.43, 37.54], [6.28, 3.26, 37.41], [2.8, 3.32, 61.44], [2.81, 5.83, 61.9], [0.46, 7.52, 61.91], [1.64, 6.68, 60.8], [0.49, 5.0, 60.48], [2.75, 5.85, 59.09], [0.51, 7.5, 59.09], [3.93, 5.01, 57.86], [0.5, 5.0, 57.88], [2.79, 3.32, 57.67], [2.78, 5.84, 56.39], [0.48, 7.51, 56.39], [2.77, 8.36, 55.11], [5.07, 6.68, 54.92], [1.63, 6.68, 54.91], [2.82, 5.83, 53.7], [5.04, 4.17, 53.7], [5.07, 6.68, 52.32], [3.93, 5.0, 52.06], [2.83, 5.79, 50.79], [5.04, 4.21, 50.8], [2.77, 8.36, 50.67], [3.93, 5.0, 48.62], [1.59, 4.21, 48.5], [6.27, 5.79, 48.5], [0.49, 5.0, 47.23], [1.63, 6.68, 46.97], [3.88, 7.52, 45.6], [1.67, 9.19, 45.6], [2.79, 3.32, 44.38], [1.63, 6.68, 44.37], [3.93, 5.0, 44.19], [1.64, 4.16, 42.91], [6.22, 5.84, 42.91], [1.63, 6.68, 41.62], [3.94, 4.99, 41.42], [0.49, 4.99, 41.43], [1.73, 4.2, 40.24], [3.86, 2.54, 40.29], [3.98, 5.03, 38.81], [2.78, 3.28, 38.58], [3.96, 7.43, 37.2], [6.26, 5.98, 37.2], [1.68, 6.63, 38.11], [5.08, 6.67, 61.44], [5.1, 9.18, 61.9], [2.77, 0.81, 61.91], [3.92, 10.03, 60.8], [2.77, 8.36, 60.48], [5.03, 9.21, 59.09], [2.82, 0.79, 59.09], [6.22, 8.36, 57.86], [2.78, 8.36, 57.88], [5.07, 6.68, 57.67], [5.06, 9.2, 56.39], [2.8, 0.8, 56.39], [5.09, 1.64, 55.11], [0.47, 10.04, 54.92], [3.91, 10.04, 54.91], [5.11, 9.19, 53.7], [0.44, 7.52, 53.7], [0.47, 10.04, 52.32], [6.21, 8.35, 52.06], [5.11, 9.15, 50.79], [0.44, 7.57, 50.8], [5.09, 1.64, 50.67], [6.21, 8.36, 48.62], [3.88, 7.57, 48.5], [1.67, 9.15, 48.5], [2.77, 8.36, 47.23], [3.91, 10.04, 46.97], [6.2, 0.81, 45.6], [3.98, 2.47, 45.6], [5.07, 6.68, 44.38], [3.91, 10.04, 44.37], [6.21, 8.36, 44.19], [3.92, 7.52, 42.91], [1.62, 9.19, 42.91], [3.91, 10.02, 41.6], [6.2, 8.36, 41.42], [2.76, 8.35, 41.42], [3.89, 7.48, 40.14], [6.25, 5.88, 40.14], [6.17, 8.34, 38.83], [5.08, 6.66, 38.47], [6.25, 0.76, 37.35], [1.62, 9.08, 37.45], [3.9, 0.02, 37.37]], "largest_force_eV_per_A": 0.027}, "notes_on_the_results": {"warnings": ["Ba₃As₁₄'s bare levels, and so the dipole, are those of its partly filled plane, and may be far from a real surface's. So may the line-up, where the crystals hardly bond.", "The joined cell has rearranged, moving an atom of Ba in Ba₃As₁₄ by 1.2 Å, and another search could end elsewhere."]}, "run_times": ["structure search with the learned potential PET-MAD and D3 (200 atoms): 494 s on 16 vCPUs (AMD EPYC).", "r²SCAN+rVV10 potentials and edges of a bulk crystal in our DFT code, 2 runs (22 to 34 atoms): 7 to 16 s each on 16 vCPUs (AMD EPYC).", "HSE06 band edges of a bulk crystal in our DFT code, 2 runs (22 to 34 atoms): 16 to 66 s each on 60 vCPUs (Intel Xeon).", "r²SCAN+rVV10 relaxation of a slab in our DFT code, 3 runs (68 to 200 atoms): 82 to 506 s each on 16 vCPUs (AMD EPYC).", "r²SCAN+rVV10 single point of a slab in our DFT code, 3 runs (68 to 200 atoms): 86 to 382 s each on 16 vCPUs (AMD EPYC, Intel Xeon)."]}